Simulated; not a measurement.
{"material": "Pnma Sb₂Se₃(100) on F-43m TiCoSb(110)", "family": "junctions of semiconductors and insulators", "design": {"substrate": "TiCoSb", "film": "Sb2Se3", "fit": 1}, "method": "One abrupt interface between two stoichiometric slabs in vacuum, at 0 K, with the film strained to the substrate. Indices are on the axes of each space group's standard setting. Each crystal was relaxed beforehand in r²SCAN+rVV10 in VASP. The learned potential PET-MAD ranked its faces and endings, and with D3 chose the arrangement, and but for magnetic metals and some other magnets set the film's thinning and inner displacements and each slab's far face, which DFT holds as they are. r²SCAN+rVV10 in our DFT code (PAW, 480 eV, dipole correction) relaxed up to 6 Å on each side of the interface, and the same atoms of each slab alone, for up to three pairs of endings. The values are those of the pair with the highest work of separation less the cost of its two cuts, which is the potential's less what the bare slabs gain in DFT. Band edges are those of the unstrained bulk crystals in HSE06, plus any spin–orbit shift from r²SCAN in VASP, lined up by the atoms' potentials in each slab's middle, and followed to the interface along any field there.", "check_against_measurements": {"summary": "The valence offsets were compared with published measurements on 103 pairs, whatever face was measured, and the conduction offsets on 40, many of them derived from measured gaps. They were 0.91 and 0.93 eV off (root mean square). Half of the valence offsets were within 0.38 eV, but 19 missed by over 1 eV, and the worst by 3.9 eV. Sorted afterwards, those with a face that is said to be made neutral by a partly filled plane, or with a warning of a field, did no better than predicting no change, and those with a gap of over 6 eV were about 1.2 eV off. The work and the dipole are unchecked. About a fifth of the library was added after this comparison: most of its magnets, ordered alloys and semimetals, every crystal of over 24 atoms, and those with Pr, Nd or a noble gas.", "properties": {"valence offset": {"bar": "missed, with a mean error in a change of 0.92 eV, against a bar of 0.35 and 1.76 for predicting no change", "least_change_taken_as_resolved": "0.95 eV"}, "conduction offset": {"bar": "missed, with a mean error in a change of 0.70 eV, against a bar of 0.35 and 1.42 for predicting no change", "least_change_taken_as_resolved": "0.95 eV"}}}, "known_limit": "Our DFT code often warns that a k-mesh, which is shifted off Γ, lacks the crystal's symmetry. For 107 bulk crystals with that warning, the HSE06 gaps were within 0.1 eV of VASP's. Its effect on the slabs is untested.", "warnings": ["Nothing tests how far the two crystals would react in time, or whether this interface could be grown. Other faces, endings or oxygen contents can give very different values."], "caution": "Some of these results are doubtful; see the notes after them.", "substrate": {"formula": "TiCoSb", "space_group": "F-43m", "lattice_lengths_A": [5.84, 5.84, 5.84], "face": "(110)", "cells_in_the_ending": 1, "outer_planes_before_relaxing": "TiCoSb, TiCoSb at 2.1 Å", "on_the_relaxed_bare_face": "each element's outermost atom lies at a depth of 0.0 Å for Sb, 0.4 Å for Ti and 0.4 Å for Co", "hse06_gap_eV": 1.4, "r2scan_rvv10_gap_without_spin_orbit_coupling_eV": 1.21, "spin_orbit_coupling_included": true, "bare_ionisation_energy_eV": 4.84, "bare_electron_affinity_eV": 3.44}, "film": {"formula": "Sb2Se3", "space_group": "Pnma", "lattice_lengths_A": [11.993, 3.991, 11.636], "face": "(100)", "cells_in_the_ending": 1, "outer_planes_before_relaxing": "Se, SbSe at 0.9 Å, SbSe at 2.0 Å, SbSe at 3.0 Å", "on_the_relaxed_bare_face": "each element's outermost atom lies at a depth of 0.0 Å for Se and 0.8 Å for Sb", "note": "The lattice lengths are the unstrained crystal's, and the bare levels the strained film's.", "hse06_gap_eV": 1.34, "r2scan_rvv10_gap_without_spin_orbit_coupling_eV": 1.12, "spin_orbit_coupling_included": true, "bare_ionisation_energy_eV": 5.53, "bare_electron_affinity_eV": 4.19}, "fit": "1 cell of Sb₂Se₃(100) on 2 of TiCoSb(110), with [010] along [1-10], in 48.2 Å² and 106 atoms; the film is strained by +3.5% and +0.4% in the plane and −1.4% along its normal", "values": {"valence_offset_eV": -0.34, "conduction_offset_eV": -0.4, "work_of_separation_J_per_m2": 1.77, "shortest_distance_across_A": 2.4, "interface_dipole_eV": 0.35, "alignment": "staggered (type II), with the lower conduction edge in Sb₂Se₃ and the higher valence edge in TiCoSb"}, "standard_errors": {}, "definitions": {"valence_offset_eV": "The film's valence edge less the substrate's.", "conduction_offset_eV": "The film's conduction edge less the substrate's.", "work_of_separation_J_per_m2": "The energy to part the interface into two relaxed slabs, with the film still strained.", "shortest_distance_across_A": "The shortest distance between an atom of the substrate and one of the film.", "interface_dipole_eV": "How far joining raises the film's levels against the substrate's, from where a common vacuum level puts them."}, "search": ["the learned potential PET-MAD, with D3's dispersion, relaxed 32 placings, and has a work of separation of 1.91 J/m² for this one", "TiCoSb ends, before relaxing and in one cell of its face, in TiCoSb, TiCoSb at 2.1 Å", "Sb₂Se₃ ends, before relaxing and in one cell of its face, in Se, SbSe at 0.9 Å, SbSe at 2.0 Å, SbSe at 3.0 Å"], "other_endings": [], "bonding": "shortest distance across 2.40 Å (Se–Co, the film's atom first); contacts within 1.17 times their covalent radii and 0.7 Å of both atoms' shortest: Se–Co 4.1 per nm² at 2.40 Å, Sb–Co 2.1 per nm² at 2.57 Å, Se–Ti 8.3 per nm² at 2.64–2.69 Å, Sb–Sb 4.1 per nm² at 3.23 Å", "structure": {"cell_A": [[4.129, 0.0, 0.0], [0.0, 11.679, 0.0], [0.0, 0.0, 60.48]], "symbols": "Ti Co Sb Ti Co Sb Ti Co Sb Ti Co Sb Ti Co Sb Ti Co Sb Ti Co Sb Ti Co Sb Ti Co Sb Ti Co Sb Ti Co Sb Ti Co Sb Ti Co Sb Ti Co Sb Ti Co Sb Ti Co Sb Ti Co Sb Ti Co Sb Ti Co Sb Ti Co Sb Ti Co Sb Ti Co Sb Se Sb Se Se Sb Sb Se Se Sb Se Se Sb Se Se Sb Sb Se Se Sb Se Se Sb Se Se Sb Sb Se Se Sb Se Se Sb Se Se Sb Sb Se Se Sb Se", "substrate_atoms": 66, "positions_from_the_learned_potential_A": [[4.13, 11.59, 7.74], [2.06, 4.3, 7.77], [4.13, 2.81, 7.42], [2.07, 2.92, 9.58], [4.13, 1.41, 9.65], [2.06, 11.68, 9.7], [0.0, 11.67, 11.73], [2.06, 4.37, 11.74], [4.13, 2.91, 11.69], [2.06, 2.92, 13.77], [0.0, 1.46, 13.77], [2.06, 0.0, 13.77], [0.0, 0.0, 15.83], [2.06, 4.38, 15.83], [0.0, 2.92, 15.83], [2.06, 2.92, 17.89], [0.0, 1.46, 17.89], [2.06, 0.0, 17.89], [0.0, 0.0, 19.96], [2.06, 4.38, 19.96], [0.0, 2.92, 19.96], [2.06, 2.92, 22.02], [0.0, 1.46, 22.02], [2.06, 0.0, 22.02], [0.0, 11.67, 24.06], [2.07, 4.37, 24.07], [0.0, 2.93, 24.06], [2.07, 2.92, 26.1], [4.12, 1.46, 26.13], [2.06, 0.01, 26.08], [4.13, 11.67, 28.16], [2.07, 4.36, 28.15], [0.02, 2.91, 28.17], [4.13, 5.75, 7.74], [2.06, 10.14, 7.77], [4.13, 8.65, 7.42], [2.07, 8.76, 9.58], [4.13, 7.25, 9.65], [2.06, 5.84, 9.7], [0.0, 5.83, 11.73], [2.06, 10.21, 11.74], [4.13, 8.75, 11.69], [2.06, 8.76, 13.77], [0.0, 7.3, 13.77], [2.06, 5.84, 13.77], [0.0, 5.84, 15.83], [2.06, 10.22, 15.83], [0.0, 8.76, 15.83], [2.06, 8.76, 17.89], [0.0, 7.3, 17.89], [2.06, 5.84, 17.89], [0.0, 5.84, 19.96], [2.06, 10.22, 19.96], [0.0, 8.76, 19.96], [2.06, 8.76, 22.02], [0.0, 7.3, 22.02], [2.06, 5.84, 22.02], [0.0, 5.84, 24.07], [2.06, 10.22, 24.06], [4.13, 8.75, 24.1], [2.07, 8.77, 26.18], [0.0, 7.27, 26.17], [2.07, 5.84, 26.11], [0.01, 5.93, 28.22], [2.07, 10.27, 28.08], [0.01, 8.76, 28.26], [0.26, 6.29, 53.06], [2.32, 4.6, 52.25], [2.32, 9.3, 52.23], [0.26, 2.53, 51.17], [0.26, 8.11, 51.0], [2.32, 0.32, 50.19], [2.33, 5.53, 49.86], [0.26, 10.59, 49.1], [0.24, 3.64, 48.84], [2.32, 1.86, 48.04], [0.26, 7.69, 47.08], [2.32, 9.46, 46.33], [2.32, 4.76, 46.1], [0.26, 11.39, 45.26], [0.26, 6.08, 44.96], [2.32, 2.04, 44.25], [2.32, 8.42, 43.95], [0.26, 3.37, 43.12], [0.25, 10.35, 42.89], [2.32, 0.43, 42.13], [0.26, 6.27, 41.16], [2.33, 4.51, 40.41], [2.32, 9.2, 40.18], [0.26, 2.56, 39.35], [0.26, 7.89, 39.03], [2.33, 0.25, 38.35], [2.32, 5.55, 38.03], [0.26, 10.6, 37.21], [0.26, 3.62, 36.98], [2.32, 1.86, 36.22], [4.05, 7.67, 35.27], [1.69, 9.64, 34.63], [2.05, 4.6, 33.94], [4.06, 11.44, 33.55], [4.11, 6.12, 33.17], [2.37, 3.37, 30.5], [1.97, 8.5, 32.19], [2.1, 5.99, 29.87], [3.97, 10.15, 31.33], [2.05, 0.2, 29.86]], "relaxed_positions_A": [[4.13, 11.59, 7.74], [2.06, 4.3, 7.77], [4.13, 2.81, 7.42], [2.07, 2.92, 9.58], [4.13, 1.41, 9.65], [2.06, 11.68, 9.7], [0.0, 11.67, 11.73], [2.06, 4.37, 11.74], [4.13, 2.91, 11.69], [2.06, 2.92, 13.77], [0.0, 1.46, 13.77], [2.06, 0.0, 13.77], [0.0, 0.0, 15.83], [2.06, 4.38, 15.83], [0.0, 2.92, 15.83], [2.06, 2.92, 17.89], [0.0, 1.46, 17.89], [2.06, 0.0, 17.89], [0.0, 0.0, 19.96], [2.06, 4.38, 19.96], [0.0, 2.92, 19.96], [2.06, 2.92, 22.02], [0.0, 1.46, 22.02], [2.06, 0.0, 22.02], [0.0, 11.67, 24.07], [2.07, 4.38, 24.08], [0.0, 2.92, 24.08], [2.07, 2.93, 26.14], [4.14, 1.46, 26.13], [2.07, 0.01, 26.1], [4.14, 11.75, 28.23], [2.08, 4.38, 28.2], [0.02, 2.88, 28.24], [4.13, 5.75, 7.74], [2.06, 10.14, 7.77], [4.13, 8.65, 7.42], [2.07, 8.76, 9.58], [4.13, 7.25, 9.65], [2.06, 5.84, 9.7], [0.0, 5.83, 11.73], [2.06, 10.21, 11.74], [4.13, 8.75, 11.69], [2.06, 8.76, 13.77], [0.0, 7.3, 13.77], [2.06, 5.84, 13.77], [0.0, 5.84, 15.83], [2.06, 10.22, 15.83], [0.0, 8.76, 15.83], [2.06, 8.76, 17.89], [0.0, 7.3, 17.89], [2.06, 5.84, 17.89], [0.0, 5.84, 19.96], [2.06, 10.22, 19.96], [0.0, 8.76, 19.96], [2.06, 8.76, 22.02], [0.0, 7.3, 22.02], [2.06, 5.84, 22.02], [0.0, 5.84, 24.08], [2.07, 10.21, 24.08], [4.13, 8.75, 24.11], [2.07, 8.76, 26.19], [0.01, 7.27, 26.2], [2.07, 5.83, 26.14], [0.01, 5.9, 28.24], [2.07, 10.26, 28.12], [0.01, 8.82, 28.24], [0.11, 6.28, 53.15], [2.17, 4.6, 52.34], [2.17, 9.29, 52.33], [0.11, 2.52, 51.26], [0.11, 8.1, 51.1], [2.17, 0.31, 50.29], [2.18, 5.52, 49.96], [0.1, 10.58, 49.19], [0.09, 3.64, 48.94], [2.17, 1.85, 48.14], [0.1, 7.69, 47.18], [2.16, 9.45, 46.42], [2.17, 4.75, 46.19], [0.1, 11.39, 45.36], [0.1, 6.07, 45.05], [2.17, 2.03, 44.35], [2.16, 8.41, 44.05], [0.1, 3.36, 43.21], [0.1, 10.34, 42.99], [2.17, 0.42, 42.22], [0.1, 6.26, 41.26], [2.17, 4.5, 40.5], [2.17, 9.19, 40.28], [0.1, 2.56, 39.45], [0.1, 7.88, 39.13], [2.17, 0.24, 38.44], [2.17, 5.54, 38.13], [0.11, 10.59, 37.31], [0.1, 3.61, 37.08], [2.17, 1.85, 36.32], [4.03, 7.69, 35.37], [1.68, 9.66, 34.7], [2.04, 4.59, 34.18], [4.01, 11.41, 33.62], [4.08, 6.07, 33.31], [2.09, 3.56, 30.63], [1.94, 8.44, 32.34], [2.07, 6.09, 29.89], [3.84, 10.11, 31.37], [2.1, 0.16, 29.92]], "largest_force_eV_per_A": 0.023}, "notes_on_the_results": {"warnings": ["Alone, the slab of TiCoSb has states deep in its gap, as a face that isn't fully reconstructed does. Its bare levels, the dipole and the work may therefore be far from a real surface's, and so may the line-up where the crystals hardly bond.", "The joined cell has next to no gap in r²SCAN, so the offsets depend on how the states there are filled.", "The joined cell has rearranged, moving an atom of Se in Sb₂Se₃ by 3.7 Å, and another search could end elsewhere.", "The crystals have begun to react or mix, and the values include that. These atoms have lost at least half of their shortest bonds to their own crystal, and are bonded to the other: 1 Sb of Sb₂Se₃ (from Se to Co) and 1 Se of Sb₂Se₃ (from Sb to Co)."]}, "run_times": ["structure search with the learned potential PET-MAD and D3 (106 atoms): 157 s on 16 vCPUs (AMD EPYC).", "r²SCAN+rVV10 potentials and edges of a bulk crystal in our DFT code, 2 runs (3 to 20 atoms): 10 to 27 s each on 16 vCPUs (AMD EPYC, Intel Xeon).", "HSE06 band edges of a bulk crystal in our DFT code, 2 runs (3 to 20 atoms): 9 to 43 s each on 16 vCPUs (AMD EPYC).", "r²SCAN+rVV10 relaxation of a slab in our DFT code, 3 runs (40 to 106 atoms): 73 to 885 s each on 16 vCPUs (Intel Xeon).", "r²SCAN+rVV10 single point of a slab in our DFT code, 3 runs (40 to 106 atoms): 34 to 457 s each on 16 vCPUs (Intel Xeon)."]}